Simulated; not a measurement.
{"formula": "LiY3SiS7", "space_group": "P6_3", "property": "orbital make-up of the electronic states", "method": {"name": "r²SCAN, with Löwdin's projections of the states", "program": "our DFT code", "known_error": "In our tests on 61 crystals, our DFT code and VASP agreed within 0.05 eV on a centre and 1 point on a share nine times in ten, but another choice of orbitals often changes a share by 10 to 60% of itself, and typically moves a centre by 0.1 eV, or by 0.3 for an early metal's d and 0.7 for a metal's p."}, "notes": ["Our DFT code projects the states on free atoms' orbitals, made orthogonal by Löwdin's method, and our own script averages over energy, so counts and shares are approximate.", "A shell's centre is the mean energy of the middle 80% of its filled states, over all its element's atoms, and its marks are the means around their 10% and 90% points. Its count includes its share of the bonds, so a formally empty shell has one too.", "Energies are from the valence-band top, and states are counted down to −17 eV. A shell may have gaps between its marks, so its centre is a mean and needn't be a level. Weight in a distant band can pull a mark far out, and the centre too.", "The shares of the highest filled and the lowest empty state are means over any states that are degenerate with them. Those within 0.3 eV can differ, since a flatter band nearby can outweigh that state.", "The rest of the states lies in shells that aren't named, such as most elements' outer s, or in no orbital, as between the atoms. Most metals' empty p shells aren't projected on, so their neighbours' counts and shares take in part of that weight.", "The d shell of Y is wide enough to take in part of the neighbours' states, so its weight in the filled states can be too high.", "The remaining notes are on the crystal's structure and ground state.", "The gap in r²SCAN is typically 20 to 30% too narrow, by our tests."], "structure": {"cell": {"a": 9.818, "c": 5.747}, "sites": [["Li", "2a", 0, 0, 0], ["Y", "6c", 0.1339, 0.3592, 0.2817], ["Si", "2b", "1/3", "2/3", 0.8667], ["S", "2b", "1/3", "2/3", 0.5004], ["S", "6c", 0.0946, 0.2484, 0.7358], ["S", "6c", 0.1056, 0.5817, 0.0146]], "relaxed_in": "r²SCAN", "starting_structure": "a guess, made by putting other elements into another crystal's structure, and relaxing or resizing it with learned potentials"}, "values": {"filled_shells": {"Y 4d": {"electrons_per_atom": 1.7, "centre_eV": null, "lower_mark_eV": null, "upper_mark_eV": -0.9}, "Si 3p": {"electrons_per_atom": 2.2, "centre_eV": null, "lower_mark_eV": null, "upper_mark_eV": -2.6}, "S 3p": {"electrons_per_atom": 4.8, "centre_eV": -2.14, "lower_mark_eV": -4.4, "upper_mark_eV": -0.5}}, "shares_within_0.3_eV_of_the_valence_band_top_percent": {"S 3p": 92, "Y 4d": 5, "the rest": 3}, "shares_within_0.3_eV_of_the_conduction_band_bottom_percent": {"Y 4d": 79, "S 3p": 6, "Si 3p": 2, "the rest": 12}, "shares_of_the_highest_filled_state_percent": {"S 3p": 94, "Y 4d": 3, "the rest": 2}, "shares_of_the_lowest_empty_state_percent": {"Y 4d": 79, "S 3p": 5, "Si 3p": 3, "the rest": 13}}, "ground_state": {"method": "r²SCAN", "program": "our DFT code", "energy_above_hull_meV_per_atom": 0, "magnetic_order": "none"}, "notes_on_the_results": {"notes": ["Part of Y 4d lies far down, among the s bands, which pull its lower mark down to −11.6 eV, and can pull its centre too, which comes out at −3.31 eV, so neither is given as a value.", "Part of Si 3p lies far down, among the s bands, which pull its lower mark down to −12.6 eV, and can pull its centre too, which comes out at −6.93 eV, so neither is given as a value."]}, "run_times": {"this_property": ["Our DFT code, r²SCAN single point with density of states (24 atoms, 45 k-points, 490-point k-mesh for the density of states): 71 s on 16 vCPUs (Intel Xeon)."]}}